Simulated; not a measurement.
{"material": "C2/m MnPS₃(001) on Fm-3m ZrO₂(111)", "family": "junctions of semiconductors and insulators", "design": {"substrate": "ZrO2 Fm-3m", "film": "MnPS3", "fit": 1}, "method": "One abrupt interface between two stoichiometric slabs in vacuum, at 0 K, with the film strained to the substrate. Indices are on the axes of each space group's standard setting. Each crystal was relaxed beforehand in r²SCAN+rVV10 in VASP. The learned potential PET-MAD ranked its faces and endings, and with D3 chose the arrangement, and but for magnetic metals and some other magnets set the film's thinning and inner displacements and each slab's far face, which DFT holds as they are. r²SCAN+rVV10 in our DFT code (PAW, 480 eV, dipole correction) relaxed up to 6 Å on each side of the interface, and the same atoms of each slab alone, for up to three pairs of endings. The values are those of the pair with the highest work of separation less the cost of its two cuts, which is the potential's less what the bare slabs gain in DFT. Band edges are those of the unstrained bulk crystals in HSE06, plus any spin–orbit shift from r²SCAN in VASP, lined up by the atoms' potentials in each slab's middle, and followed to the interface along any field there.", "check_against_measurements": {"summary": "The valence offsets were compared with published measurements on 103 pairs, whatever face was measured, and the conduction offsets on 40, many of them derived from measured gaps. They were 0.91 and 0.93 eV off (root mean square). Half of the valence offsets were within 0.38 eV, but 19 missed by over 1 eV, and the worst by 3.9 eV. Sorted afterwards, those with a face that is said to be made neutral by a partly filled plane, or with a warning of a field, did no better than predicting no change, and those with a gap of over 6 eV were about 1.2 eV off. The work and the dipole are unchecked. About a fifth of the library was added after this comparison: most of its magnets, ordered alloys and semimetals, every crystal of over 24 atoms, and those with Pr, Nd or a noble gas.", "properties": {"valence offset": {"bar": "missed, with a mean error in a change of 0.92 eV, against a bar of 0.35 and 1.76 for predicting no change", "least_change_taken_as_resolved": "0.95 eV"}, "conduction offset": {"bar": "missed, with a mean error in a change of 0.70 eV, against a bar of 0.35 and 1.42 for predicting no change", "least_change_taken_as_resolved": "0.95 eV"}}}, "known_limit": "Our DFT code often warns that a k-mesh, which is shifted off Γ, lacks the crystal's symmetry. For 107 bulk crystals with that warning, the HSE06 gaps were within 0.1 eV of VASP's. Its effect on the slabs is untested.", "warnings": ["HSE06 can miss a magnet's gap by over 1 eV. It makes those of iron(III)'s and chromium(III)'s oxides too wide, and those of manganese(II)'s compounds too narrow.", "Nothing tests how far the two crystals would react in time, or whether this interface could be grown. Other faces, endings or oxygen contents can give very different values."], "substrate": {"formula": "ZrO2", "space_group": "Fm-3m", "lattice_lengths_A": [5.081, 5.081, 5.081], "face": "(111)", "cells_in_the_ending": 1, "outer_planes_before_relaxing": "O, Zr at 0.7 Å, O at 1.5 Å, O at 2.9 Å", "on_the_relaxed_bare_face": "each element's outermost atom lies at a depth of 0.0 Å for O and 0.8 Å for Zr", "hse06_gap_eV": 5.0, "r2scan_rvv10_gap_without_spin_orbit_coupling_eV": 3.89, "spin_orbit_coupling_included": true, "bare_ionisation_energy_eV": 7.88, "bare_electron_affinity_eV": 2.89}, "film": {"formula": "MnPS3", "space_group": "C2/m", "lattice_lengths_A": [6.027, 10.438, 6.794], "face": "(001)", "cells_in_the_ending": 1, "outer_planes_before_relaxing": "S₃, P at 0.5 Å, Mn₂ at 1.6 Å, P at 2.7 Å", "on_the_relaxed_bare_face": "each element's outermost atom lies at a depth of 0.0 Å for S, 0.5 Å for P and 1.6 Å for Mn", "space_group_note": "The group is that without the spins. The cell was relaxed in a magnetic order of lower symmetry.", "note": "The lattice lengths are the unstrained crystal's, and the bare levels the strained film's.", "hse06_gap_eV": 2.99, "r2scan_rvv10_gap_without_spin_orbit_coupling_eV": 1.91, "spin_orbit_coupling_included": false, "bare_ionisation_energy_eV": 6.82, "bare_electron_affinity_eV": 3.83}, "fit": "1 cell of MnPS₃(001) on 3 of ZrO₂(111), with [100] along [1-21], in 33.5 Å² and 93 atoms; the film is strained by +3.2% and +3.2% in the plane and −3.6% along its normal", "values": {"valence_offset_eV": 0.5, "conduction_offset_eV": -1.51, "work_of_separation_J_per_m2": 0.46, "shortest_distance_across_A": 2.88, "interface_dipole_eV": -0.57, "alignment": "straddling (type I), with the lower conduction edge in MnPS₃ and the higher valence edge in MnPS₃"}, "standard_errors": {}, "definitions": {"valence_offset_eV": "The film's valence edge less the substrate's.", "conduction_offset_eV": "The film's conduction edge less the substrate's.", "work_of_separation_J_per_m2": "The energy to part the interface into two relaxed slabs, with the film still strained.", "shortest_distance_across_A": "The shortest distance between an atom of the substrate and one of the film.", "interface_dipole_eV": "How far joining raises the film's levels against the substrate's, from where a common vacuum level puts them."}, "search": ["the learned potential PET-MAD, with D3's dispersion, relaxed 32 placings, and has a work of separation of 0.53 J/m² for this one", "ZrO₂ ends, before relaxing and in one cell of its face, in O, Zr at 0.7 Å, O at 1.5 Å, O at 2.9 Å", "MnPS₃ ends, before relaxing and in one cell of its face, in S₃, P at 0.5 Å, Mn₂ at 1.6 Å, P at 2.7 Å", "the potential has no spin, and was given Mg in place of Mn", "in the search, magnetic MnPS₃ kept its bulk's structure throughout"], "other_endings": [], "bonding": "shortest distance across 2.88 Å (P–O, the film's atom first); contacts within 1.17 times their covalent radii and 0.7 Å of both atoms' shortest: S–Zr 8.9 per nm² at 3.25 Å", "magnetism": ["bulk MnPS₃ is antiferromagnetic, with 4.4 µB on Mn, which came lowest from 10 collinear starts in VASP's r²SCAN before it was relaxed, though another nearly ties with it; longer and non-collinear orders weren't tried, and the real crystal's may differ", "in our DFT code's spheres, which differ from VASP's, its magnetic atoms nearest the interface have 4.4 µB on Mn, against 4.4 µB on Mn at the bare face; inside the slab they have 4.4 µB on Mn", "MnPS₃'s cells are counted as magnetic ones, and its slab's moments needn't cancel", "with spins started as in the bulk, the joined cell has 0.0 µB, and its parts 0.0"], "moments_of_the_structures_atoms_bohr_magnetons": [0.0, -0.0, 0.0, 0.0, -0.0, 0.0, 0.0, -0.0, 0.0, 0.0, -0.0, 0.0, 0.0, -0.0, 0.0, 0.0, -0.0, 0.0, 0.0, 0.0, 0.0, 0.0, -0.0, 0.0, 0.0, -0.0, 0.0, 0.0, -0.0, 0.0, 0.0, -0.0, 0.0, 0.0, -0.0, 0.0, 0.0, -0.0, -0.0, 0.0, -0.0, 0.0, 0.0, -0.0, 0.0, 0.0, -0.0, 0.0, 0.0, -0.0, 0.0, 0.0, -0.0, 0.0, 0.0, -0.0, 0.0, -0.0, -0.0, 0.0, 0.0, -0.0, -0.0, -0.0, 0.0, -0.0, -0.0, 4.36, -4.36, -0.0, 0.0, 0.0, -0.0, -0.0, 0.0, -0.0, -0.0, 4.36, -4.36, -0.0, 0.0, 0.0, -0.0, -0.0, 0.0, 0.0, -0.0, 4.38, -4.38, 0.0, 0.0, -0.0, 0.0], "structure": {"cell_A": [[0.0, 6.223, 0.0], [-5.389, -3.111, 0.0], [0.0, 0.0, 50.4]], "symbols": "O Zr O O Zr O O Zr O O Zr O O Zr O O Zr O O Zr O O Zr O O Zr O O Zr O O Zr O O Zr O O Zr O O Zr O O Zr O O Zr O O Zr O O Zr O O Zr O O Zr O O Zr O S S S P Mn Mn P S S S S S S P Mn Mn P S S S S S S P Mn Mn P S S S", "substrate_atoms": 63, "positions_from_the_learned_potential_A": [[-3.59, 2.07, 6.59], [-3.59, -0.01, 7.38], [-1.79, 1.04, 8.12], [-3.59, -0.0, 9.53], [-1.8, 1.03, 10.28], [-3.59, 2.07, 11.0], [-1.8, 1.04, 12.47], [-3.59, 2.07, 13.21], [-3.59, 0.0, 13.94], [-3.59, 2.07, 15.41], [-3.59, -0.0, 16.14], [-1.8, 1.04, 16.87], [-3.59, -0.0, 18.34], [-1.8, 1.04, 19.07], [-3.59, 2.07, 19.81], [-1.8, 1.04, 21.28], [-3.59, 2.08, 22.01], [-3.6, -0.0, 22.74], [-3.58, 2.07, 24.16], [-3.6, -0.0, 24.9], [-1.79, 1.04, 25.67], [-5.39, -1.04, 6.59], [-0.0, 6.21, 7.38], [-3.59, 4.15, 8.12], [-5.39, 3.11, 9.53], [-3.6, -2.08, 10.28], [-5.39, -1.04, 11.0], [-3.59, -2.07, 12.47], [-5.39, -1.04, 13.21], [-0.0, 0.0, 13.94], [-5.39, -1.04, 15.41], [-0.0, 0.0, 16.14], [-3.59, -2.07, 16.87], [-0.0, 0.0, 18.34], [-3.59, -2.07, 19.07], [-5.39, -1.04, 19.81], [-3.59, -2.07, 21.27], [-0.0, 2.07, 22.01], [-5.38, 3.11, 22.75], [-0.01, 2.07, 24.16], [-5.39, 3.11, 24.9], [-3.59, 4.15, 25.65], [-1.79, 5.19, 6.59], [-1.8, 3.1, 7.38], [-5.39, 1.04, 8.12], [-1.8, 3.11, 9.53], [-0.0, 4.15, 10.28], [-1.8, 5.18, 11.0], [-0.0, 4.15, 12.47], [-1.8, 5.19, 13.21], [-1.8, 3.11, 13.94], [-1.8, 5.19, 15.41], [-1.8, 3.11, 16.14], [-0.0, 4.15, 16.87], [-1.8, 3.11, 18.34], [0.0, 4.15, 19.07], [-1.8, 5.19, 19.81], [-0.0, 4.15, 21.27], [-1.8, -1.04, 22.01], [-1.8, 3.12, 22.75], [-1.8, -1.02, 24.16], [-1.8, 3.12, 24.9], [-0.0, 4.16, 25.65], [-0.05, 4.17, 43.81], [-3.55, 4.17, 43.81], [-1.8, 1.14, 43.8], [-1.8, 3.16, 43.31], [-5.39, -3.06, 42.25], [-3.6, 0.05, 42.25], [-1.8, 3.16, 41.19], [-1.8, 5.18, 40.7], [-3.55, 2.15, 40.69], [-0.05, 2.15, 40.69], [-0.05, 0.0, 37.55], [-3.55, 0.0, 37.55], [-1.8, 3.19, 37.54], [-1.8, -1.01, 37.05], [-5.39, -1.01, 35.99], [-3.6, 2.1, 35.99], [-1.8, -1.01, 34.93], [-1.8, 1.01, 34.44], [-3.55, -2.02, 34.43], [-0.05, 4.2, 34.43], [-0.05, 2.05, 31.28], [-3.55, 2.05, 31.28], [-1.8, -0.98, 31.27], [-1.8, 1.04, 30.78], [-5.39, 1.04, 29.72], [-3.6, -2.07, 29.72], [-1.8, 1.04, 28.66], [-1.8, 3.06, 28.17], [-3.55, 0.03, 28.16], [-0.05, 0.03, 28.16]], "relaxed_positions_A": [[-3.59, 2.07, 6.59], [-3.59, -0.01, 7.38], [-1.79, 1.04, 8.12], [-3.59, -0.0, 9.53], [-1.8, 1.03, 10.28], [-3.59, 2.07, 11.0], [-1.8, 1.04, 12.47], [-3.59, 2.07, 13.21], [-3.59, 0.0, 13.94], [-3.59, 2.07, 15.41], [-3.59, 0.0, 16.14], [-1.8, 1.04, 16.87], [-3.59, 0.0, 18.34], [-1.8, 1.04, 19.07], [-3.59, 2.07, 19.81], [-1.8, 1.04, 21.29], [-3.59, 2.08, 22.02], [-3.6, -0.0, 22.75], [-3.58, 2.07, 24.17], [-3.6, -0.0, 24.9], [-1.8, 1.04, 25.7], [-5.39, -1.04, 6.59], [-0.0, 6.21, 7.38], [-3.59, 4.15, 8.12], [-5.39, 3.11, 9.53], [-3.6, -2.08, 10.28], [-5.39, -1.04, 11.0], [-3.59, -2.07, 12.47], [-5.39, -1.04, 13.21], [0.0, 0.0, 13.94], [-5.39, -1.04, 15.41], [0.0, 0.0, 16.14], [-3.59, -2.07, 16.87], [0.0, 0.0, 18.34], [-3.59, -2.07, 19.07], [-5.39, -1.04, 19.81], [-3.59, -2.07, 21.28], [-0.0, 2.07, 22.02], [-5.38, 3.11, 22.76], [-0.01, 2.07, 24.17], [-5.38, 3.11, 24.9], [-3.59, 4.15, 25.65], [-1.79, 5.19, 6.59], [-1.8, 3.1, 7.38], [-5.39, 1.04, 8.12], [-1.8, 3.11, 9.53], [-0.0, 4.15, 10.28], [-1.8, 5.18, 11.0], [0.0, 4.15, 12.47], [-1.8, 5.19, 13.21], [-1.8, 3.11, 13.94], [-1.8, 5.19, 15.41], [-1.8, 3.11, 16.14], [0.0, 4.15, 16.87], [-1.8, 3.11, 18.34], [0.0, 4.15, 19.07], [-1.8, 5.19, 19.81], [-0.0, 4.15, 21.28], [-1.8, -1.04, 22.02], [-1.8, 3.12, 22.76], [-1.8, -1.02, 24.17], [-1.8, 3.12, 24.9], [-0.0, 4.15, 25.65], [-0.05, 4.17, 43.87], [-3.55, 4.17, 43.87], [-1.8, 1.14, 43.86], [-1.8, 3.17, 43.37], [-5.39, -3.06, 42.31], [-3.6, 0.05, 42.31], [-1.8, 3.16, 41.25], [-1.8, 5.18, 40.76], [-3.55, 2.15, 40.75], [-0.05, 2.15, 40.75], [-0.05, 0.0, 37.61], [-3.55, 0.0, 37.61], [-1.8, 3.19, 37.6], [-1.8, -1.0, 37.11], [-5.39, -1.01, 36.05], [-3.6, 2.1, 36.05], [-1.8, -1.01, 34.99], [-1.8, 1.01, 34.5], [-3.55, -2.02, 34.49], [-0.05, 4.2, 34.49], [-0.09, 2.03, 31.29], [-3.51, 2.03, 31.29], [-1.8, -0.94, 31.28], [-1.8, 1.04, 30.77], [-5.39, 1.04, 29.73], [-3.6, -2.07, 29.73], [-1.8, 1.04, 28.58], [-1.8, 3.05, 28.15], [-3.53, 0.04, 28.15], [-0.06, 0.04, 28.15]], "largest_force_eV_per_A": 0.048}, "run_times": ["structure search with the learned potential PET-MAD and D3 (93 atoms): 294 s on 16 vCPUs (AMD EPYC).", "r²SCAN+rVV10 potentials and edges of a bulk crystal in our DFT code, 2 runs (3 to 10 atoms): 3 to 22 s each on 16 vCPUs (AMD EPYC).", "HSE06 band edges of a bulk crystal in our DFT code, 2 runs (3 to 10 atoms): 7 to 52 s each on 16 vCPUs (AMD EPYC, Intel Xeon).", "r²SCAN+rVV10 relaxation of a slab in our DFT code, 3 runs (30 to 93 atoms): 46 to 280 s each on 16 vCPUs (AMD EPYC).", "r²SCAN+rVV10 single point of a slab in our DFT code, 3 runs (30 to 93 atoms): 51 to 103 s each on 16 vCPUs (AMD EPYC, Intel Xeon)."]}